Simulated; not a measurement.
{"formula": "Y3Pd4Sn4", "space_group": "Immm", "property": "plasma frequency and Fermi velocity", "method": {"name": "r²SCAN", "program": "The DFT code and BoltzTraP2 26.3.1", "known_error": "In our tests on 28 metals, its plasma frequencies missed the measured ones by 13% in the median and were mostly too high, most of all in the magnets Fe and FeSn, at 1.7 and 2.6 times the measured."}, "notes": ["BoltzTraP2 interpolated the bands from 454 irreducible k-points. The sums over the Fermi surface are at 300 K, without spin–orbit coupling. The plasma frequency is Drude's, unscreened. All electrons are taken to have one mean free path λ, which isn't calculated. Correlations that make electrons heavier are left out."], "structure": {"cell": {"a": 4.408, "b": 7.353, "c": 14.675}, "sites": [["Y", "2a", 0, 0, 0], ["Y", "4j", 0.5, 0, 0.3698], ["Pd", "8l", 0, 0.2975, 0.3216], ["Sn", "4h", 0, 0.1972, 0.5], ["Sn", "4i", 0, 0, 0.2135]], "relaxed_in": "r²SCAN", "starting_structure": "a guess, made by putting other elements into a structure that a learned potential had relaxed, and scaling its cell"}, "values": {"plasma_frequency_eV": 2.99, "rms_fermi_velocity_1e5_m_per_s": 3.43, "resistivity_times_mean_free_path_1e-16_ohm_m2": 20.8, "lowest_plasma_frequency_eV": 2.87, "highest_plasma_frequency_eV": 3.19, "resistivity_times_mean_free_path_along_best_axis_1e-16_ohm_m2": 19.3, "resistivity_times_mean_free_path_along_worst_axis_1e-16_ohm_m2": 23.7}, "ground_state": {"method": "r²SCAN", "program": "dft", "energy_above_hull_meV_per_atom": 28, "magnetic_order": "none"}, "notes_on_the_results": {"notes": ["The plasma frequency is 3.19 eV along a, 2.92 along c and 2.87 along b, with a root mean square of 2.99. On their own k-mesh, these sums have 0.63 states per eV and atom at the Fermi level.", "The resistivity times λ is 19.3 × 10⁻¹⁶ Ω m² along a, 19.8 along c and 23.7 along b, with a harmonic mean of 20.8."]}, "run_times": {"this_property": ["r²SCAN single point with band energies, 5 runs (11 atoms, 192 k-points): from 7 s (bands at 159 k-points) to 39 s (bands at 320 k-points) on 16 vCPUs, summing to 2.0 min.", "BoltzTraP2, band interpolation and Boltzmann transport, 3 runs (11 atoms, 6 bands): from 3 s (77 irreducible k-points) to 4 s (454 irreducible k-points) on 4 vCPUs (AMD EPYC), summing to 10 s.", "Together these used 33 vCPU-minutes."]}}